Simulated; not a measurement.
{"title": "Electromigration through the bulk of Mo3Si: activation energies and diffusion coefficients", "crystal": {"formula": "Mo3Si", "structure": "A15", "space group": "Pm-3n (223)", "r²SCAN conventional cell's edges in Å, and its angles": [4.884, 4.884, 4.884, 90.0, 90.0, 90.0]}, "method": "Plane-wave PAW DFT in our DFT code, in a periodic cell of 128 sites, at the perfect crystal's lattice at 0 K, with no spin–orbit coupling or zero-point energy. The learned potential PET-MAD proposed the starting structures, and gives none of the values. Structures and vibrations are r²SCAN's, without spin, with 0.25 eV of Gaussian smearing and k-points about 0.23 Å⁻¹ apart. Energies are single points on an interpolated mesh that is three times as fine, extrapolated from 0.15 eV of smearing to none, each with a search for lower electronic and magnetic states at 0.32 Å⁻¹. PBEsol and RPBE take those structures, scaled to their own volumes of the crystal. The smooth cutoff's middle is 450 eV in r²SCAN and 360 eV in the others. Each energy is corrected to zero pressure, by r²SCAN's stress and bulk modulus. Saddles are from climbing-image elastic bands, and each carrier counts only the lowest routes that were found.", "lab_check": "This method missed its lab check. The main method differed from the measured values of 12 energies of vacancies' formation and migration by 12% on average; 5 elements' activation energies of self-diffusion by 3% on average; 5 elements' diffusion coefficients at high temperatures by a factor of 6.9 on average (all too low); 7 tracers' activation energies in compounds by 27% on average (5 too high); and 4 tracers' diffusion coefficients in compounds by a factor of 110 on average (all too low). Those are in Al, Co, Cu, Mo, MoSi2, Ni2Si, Ni3Al, NiAl, TiAl and W, and we found no firm value for Ru, Rh or Ir. Only the compounds' tracers were outside our limits. Compounds were taken as exactly stoichiometric, though a slight excess of one element can move their energies by more than these misses.", "our_tests": "In r²SCAN, in five or six crystals of high symmetry, cells of over twice the size moved 24 single defects' formation energies by 2% on average (0.13 eV at most), and 10 vacancies' barriers by 2% (0.08 eV). One of those cells' 9 searches for an interstitial missed its lowest form, by 0.2 eV. Denser k-points moved such energies by under 1% on average, and prefactors by up to threefold. A second search, on another potential, repeated 20 of 20 defects' barriers, and VASP's single points differed on 13 by under 1% on average (0.04 eV at most). A search can still miss a lower form or route. ", "about": "A current moves atoms by biasing their diffusion, and this gives that diffusion through the bulk, from the listed carriers alone. Their walks' count of parallel paths can be threefold off. A narrow line's surfaces and boundaries are usually faster. An activation energy is the slope of an Arrhenius plot at 300 °C, and includes the carrier's formation. An element's D is its drift speed under a unit force on its atoms, times kT. It counts only net transport. Cycles that swap like atoms add nothing to it, so a tracer can diffuse many times faster, with a lower activation energy. The faster element's drift first changes the composition, while a void needs whole formula units to leave, whose D is that with the composition kept. The divacancy has one vacancy of each element, and an antisite's vacancy is on the sites that the antisite has joined. Defects are dilute and in equilibrium, which a real film may be far from at 400 °C or less. All methods take their entropies from r²SCAN's classical harmonic vibrations, with any under 1.0 THz raised to that, and with an even thermal expansion to first order. Electrons' and spins' entropies are left out. A compound's formation energies are effective ones: the slope of the Arrhenius plot of a defect's number at 300 °C, at a fixed composition, which is about zero for the defect that holds an excess. An excess of either element is held in solution, though a real crystal may shed it as another phase. The temperatures stand for a working chip, an accelerated test and the hottest step in making its wiring, at zero pressure. The current's force isn't calculated here.", "carriers that rest as other defects, in r²SCAN": {"Mo interstitial": "Mo on Si's site and Si interstitial", "Si interstitial": "Si on Mo's site and Mo interstitial"}, "by composition": {"stoichiometric": {"in any direction": {"each carrier's activation energy at its limiting saddle, eV": {"Mo vacancy": {"r²SCAN": 3.44, "PBEsol": 3.48, "RPBE": 3.11}, "Si vacancy": {"r²SCAN": 7.64, "PBEsol": 7.48, "RPBE": 6.97}, "Mo antisite with a vacancy": {"r²SCAN": 8.95, "PBEsol": 8.72, "RPBE": 8.1}, "Si antisite with a vacancy": {"r²SCAN": 5.44, "PBEsol": 5.47, "RPBE": 4.88}, "divacancy": {"r²SCAN": 7.12, "PBEsol": 7.08, "RPBE": 6.55}, "Mo interstitial": {"r²SCAN": 8.47, "PBEsol": 8.29, "RPBE": 7.76}, "Si interstitial": {"r²SCAN": 7.01, "PBEsol": 6.91, "RPBE": 6.42}}, "Mo": {"set mainly, in r²SCAN at 300 °C, by the": "Mo vacancy", "activation energy, eV": {"r²SCAN": 3.44, "PBEsol": 3.48, "RPBE": 3.11, "spread": "0.37 eV, or 11% of their mean size"}, "r²SCAN prefactor, cm²/s": 0.02, "r²SCAN activation volume, in atoms' volumes": 0.61, "log10 of D, in cm²/s": {"100 °C": {"r²SCAN": -48.2, "PBEsol": -48.6, "RPBE": -43.7, "spread": 4.9}, "300 °C": {"r²SCAN": -32.0, "PBEsol": -32.3, "RPBE": -29.0, "spread": 3.3}, "400 °C": {"r²SCAN": -27.5, "PBEsol": -27.7, "RPBE": -25.0, "spread": 2.7}}}, "Si": {"set mainly, in r²SCAN at 300 °C, by the": "Si antisite with a vacancy", "activation energy, eV": {"r²SCAN": 5.44, "PBEsol": 5.47, "RPBE": 4.88, "spread": "0.59 eV, or 11% of their mean size"}, "r²SCAN prefactor, cm²/s": 5.0, "r²SCAN activation volume, in atoms' volumes": 0.97, "log10 of D, in cm²/s": {"100 °C": {"r²SCAN": -72.8, "PBEsol": -73.2, "RPBE": -65.3, "spread": 7.9}, "300 °C": {"r²SCAN": -47.1, "PBEsol": -47.4, "RPBE": -42.3, "spread": 5.1}, "400 °C": {"r²SCAN": -40.0, "PBEsol": -40.3, "RPBE": -35.9, "spread": 4.4}}}, "whole formula units": {"set mainly, in r²SCAN at 300 °C, by the": "Si antisite with a vacancy", "activation energy, eV": {"r²SCAN": 5.44, "PBEsol": 5.47, "RPBE": 4.88, "spread": "0.59 eV, or 11% of their mean size"}, "r²SCAN prefactor, cm²/s": 20.0, "r²SCAN activation volume, in atoms' volumes": 0.97, "log10 of D, in cm²/s": {"100 °C": {"r²SCAN": -72.2, "PBEsol": -72.6, "RPBE": -64.7, "spread": 7.9}, "300 °C": {"r²SCAN": -46.5, "PBEsol": -46.8, "RPBE": -41.7, "spread": 5.1}, "400 °C": {"r²SCAN": -39.4, "PBEsol": -39.7, "RPBE": -35.3, "spread": 4.4}}}}}, "0.2 at.% more Mo": {"in any direction": {"each carrier's activation energy at its limiting saddle, eV": {"Mo vacancy": {"r²SCAN": 3.92, "PBEsol": 3.93, "RPBE": 3.54}, "Si vacancy": {"r²SCAN": 6.2, "PBEsol": 6.11, "RPBE": 5.69}, "Mo antisite with a vacancy": {"r²SCAN": 5.59, "PBEsol": 5.53, "RPBE": 5.1}, "Si antisite with a vacancy": {"r²SCAN": 7.84, "PBEsol": 7.76, "RPBE": 7.02}, "divacancy": {"r²SCAN": 6.16, "PBEsol": 6.16, "RPBE": 5.69}, "Mo interstitial": {"r²SCAN": 7.99, "PBEsol": 7.84, "RPBE": 7.33}, "Si interstitial": {"r²SCAN": 8.45, "PBEsol": 8.28, "RPBE": 7.7}}, "Mo": {"set mainly, in r²SCAN at 300 °C, by the": "Mo vacancy", "activation energy, eV": {"r²SCAN": 3.92, "PBEsol": 3.93, "RPBE": 3.54, "spread": "0.40 eV, or 10% of their mean size"}, "r²SCAN prefactor, cm²/s": 0.3, "r²SCAN activation volume, in atoms' volumes": 0.65, "log10 of D, in cm²/s": {"100 °C": {"r²SCAN": -53.6, "PBEsol": -53.7, "RPBE": -48.3, "spread": 5.4}, "300 °C": {"r²SCAN": -35.1, "PBEsol": -35.2, "RPBE": -31.7, "spread": 3.5}, "400 °C": {"r²SCAN": -29.9, "PBEsol": -30.0, "RPBE": -27.1, "spread": 2.9}}}, "Si": {"set mainly, in r²SCAN at 300 °C, by the": "Mo antisite with a vacancy", "activation energy, eV": {"r²SCAN": 5.61, "PBEsol": 5.54, "RPBE": 5.12, "spread": "0.48 eV, or 9% of their mean size"}, "r²SCAN prefactor, cm²/s": 0.001, "r²SCAN activation volume, in atoms' volumes": 0.76, "log10 of D, in cm²/s": {"100 °C": {"r²SCAN": -78.6, "PBEsol": -77.8, "RPBE": -72.1, "spread": 6.5}, "300 °C": {"r²SCAN": -52.2, "PBEsol": -51.7, "RPBE": -48.0, "spread": 4.2}, "400 °C": {"r²SCAN": -44.9, "PBEsol": -44.4, "RPBE": -41.3, "spread": 3.6}}}, "whole formula units": {"set mainly, in r²SCAN at 300 °C, by the": "Mo antisite with a vacancy", "activation energy, eV": {"r²SCAN": 5.61, "PBEsol": 5.54, "RPBE": 5.12, "spread": "0.48 eV, or 9% of their mean size"}, "r²SCAN prefactor, cm²/s": 0.005, "r²SCAN activation volume, in atoms' volumes": 0.76, "log10 of D, in cm²/s": {"100 °C": {"r²SCAN": -78.0, "PBEsol": -77.2, "RPBE": -71.5, "spread": 6.5}, "300 °C": {"r²SCAN": -51.6, "PBEsol": -51.1, "RPBE": -47.4, "spread": 4.2}, "400 °C": {"r²SCAN": -44.3, "PBEsol": -43.8, "RPBE": -40.7, "spread": 3.6}}}}}, "0.2 at.% more Si": {"in any direction": {"each carrier's activation energy at its limiting saddle, eV": {"Mo vacancy": {"r²SCAN": 2.96, "PBEsol": 3.02, "RPBE": 2.68}, "Si vacancy": {"r²SCAN": 9.08, "PBEsol": 8.85, "RPBE": 8.25}, "Mo antisite with a vacancy": {"r²SCAN": 12.32, "PBEsol": 11.92, "RPBE": 11.09}, "Si antisite with a vacancy": {"r²SCAN": 3.04, "PBEsol": 3.19, "RPBE": 2.74}, "divacancy": {"r²SCAN": 8.08, "PBEsol": 7.99, "RPBE": 7.41}, "Mo interstitial": {"r²SCAN": 8.95, "PBEsol": 8.75, "RPBE": 8.19}, "Si interstitial": {"r²SCAN": 5.56, "PBEsol": 5.54, "RPBE": 5.14}}, "Mo": {"set mainly, in r²SCAN at 300 °C, by the": "Mo vacancy", "activation energy, eV": {"r²SCAN": 2.96, "PBEsol": 3.02, "RPBE": 2.68, "spread": "0.34 eV, or 12% of their mean size"}, "r²SCAN prefactor, cm²/s": 0.002, "r²SCAN activation volume, in atoms' volumes": 0.57, "log10 of D, in cm²/s": {"100 °C": {"r²SCAN": -42.8, "PBEsol": -43.6, "RPBE": -39.0, "spread": 4.6}, "300 °C": {"r²SCAN": -28.9, "PBEsol": -29.4, "RPBE": -26.4, "spread": 3.0}, "400 °C": {"r²SCAN": -25.0, "PBEsol": -25.4, "RPBE": -22.9, "spread": 2.5}}}, "Si": {"set mainly, in r²SCAN at 300 °C, by the": "Si antisite with a vacancy", "activation energy, eV": {"r²SCAN": 3.04, "PBEsol": 3.19, "RPBE": 2.74, "spread": "0.45 eV, or 15% of their mean size"}, "r²SCAN prefactor, cm²/s": 1e-05, "r²SCAN activation volume, in atoms' volumes": 0.77, "log10 of D, in cm²/s": {"100 °C": {"r²SCAN": -45.9, "PBEsol": -48.0, "RPBE": -42.0, "spread": 6.0}, "300 °C": {"r²SCAN": -31.6, "PBEsol": -33.0, "RPBE": -29.0, "spread": 4.0}, "400 °C": {"r²SCAN": -27.6, "PBEsol": -28.8, "RPBE": -25.5, "spread": 3.3}}}, "whole formula units": {"set mainly, in r²SCAN at 300 °C, by the": "Si antisite with a vacancy", "activation energy, eV": {"r²SCAN": 3.03, "PBEsol": 3.19, "RPBE": 2.74, "spread": "0.45 eV, or 15% of their mean size"}, "r²SCAN prefactor, cm²/s": 5e-05, "r²SCAN activation volume, in atoms' volumes": 0.76, "log10 of D, in cm²/s": {"100 °C": {"r²SCAN": -45.3, "PBEsol": -47.4, "RPBE": -41.4, "spread": 6.0}, "300 °C": {"r²SCAN": -31.0, "PBEsol": -32.4, "RPBE": -28.4, "spread": 4.0}, "400 °C": {"r²SCAN": -27.0, "PBEsol": -28.2, "RPBE": -24.9, "spread": 3.3}}}}}}, "for reference, copper, calculated alike": {"set mainly, in r²SCAN at 300 °C, by the": "Cu vacancy", "activation energy, eV": {"r²SCAN": 1.96, "PBEsol": 2.07, "RPBE": 1.68, "spread": "0.39 eV, or 20% of their mean size"}, "r²SCAN prefactor, cm²/s": 0.05, "r²SCAN activation volume, in atoms' volumes": 0.83, "log10 of D, in cm²/s": {"100 °C": {"r²SCAN": -27.8, "PBEsol": -29.3, "RPBE": -24.1, "spread": 5.2}, "300 °C": {"r²SCAN": -18.6, "PBEsol": -19.5, "RPBE": -16.1, "spread": 3.4}, "400 °C": {"r²SCAN": -16.0, "PBEsol": -16.8, "RPBE": -13.9, "spread": 2.9}}}, "doubts": ["Some of these results are doubtful; see the notes after them."], "notes_on_the_results": {"doubts": ["For the Si vacancy: One of its main hops, in some method, has a prefactor that is about a hundredfold or more from our hops' median. We haven't tested whether the harmonic approximation holds there, so what it carries may be far off.", "For the Si interstitial: The potential's search left paths untried or unsettled that might be lower. A limiting hop's top has no unstable mode, so it's a flat shoulder or a shallow well, and the saddle lies a little higher."]}}